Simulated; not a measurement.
{"series": "Adsorption of the hydrides of Si, P, S and Cl on Si(110), with one H on each top Si atom", "what_changes": "the element", "about": "These values are gathered from the members' own records, and the series may have further members that aren't given here. A pair of members is compared in the methods that have both. The methods disagree on it if two put it in opposite orders, each by more than any stated margin, and it's otherwise too close to tell if one is within that margin. Signs are counted likewise. A percentage is null where the mean size is within the margin. Agreement between methods doesn't show that they're right.", "quantities": [{"quantity": "adsorption energy, in eV", "methods_and_checks": ["Plane-wave PAW DFT, with one adsorbate in a periodic slab's cell. A learned potential proposed the poses, r²SCAN+rVV10 relaxed the best, and the other functionals took its lowest structure, which they relaxed again on metals and left as it was elsewhere, so another form may be lower in them. Each value is for the lowest structure found in which the adsorbate stays whole, counted from the clean slab and the free adsorbate, and is negative for binding. A member that reacted in every start, or in effect in its lowest structure, is missing. Reactions weren't searched for and no barrier was calculated, so a member with no remark on a lower product may be only metastable too. Members can also differ in their cell, as each one's coverage shows, and unlike surfaces in their slab's thickness and in how fully they're ended."], "members": [{"member": "SiH4", "note": "0.8 per nm²; no bond to the surface; its class is unchecked against measurements", "r²SCAN+rVV10": -0.15, "rev-vdW-DF2": -0.16, "RPBE-D3": -0.15, "HSE06-D3": -0.21, "ωB97M-V": -0.19}, {"member": "PH3", "note": "0.8 per nm²; no bond to the surface; its class is unchecked against measurements", "r²SCAN+rVV10": -0.14, "rev-vdW-DF2": -0.15, "RPBE-D3": -0.14, "HSE06-D3": -0.2, "ωB97M-V": -0.18}, {"member": "H2S", "note": "0.8 per nm²; no bond to the surface; its class is unchecked against measurements", "r²SCAN+rVV10": -0.15, "rev-vdW-DF2": -0.15, "RPBE-D3": -0.16, "HSE06-D3": -0.19, "ωB97M-V": -0.17}, {"member": "HCl", "note": "0.8 per nm²; no bond to the surface; its class is unchecked against measurements", "r²SCAN+rVV10": -0.14, "rev-vdW-DF2": -0.14, "RPBE-D3": -0.15, "HSE06-D3": -0.17, "ωB97M-V": -0.14}], "agreement": {"margin": 0.05, "all methods": {"on_each_member's_sign": {"agree": 4, "disagree": 0}, "on_each_pair's_order": {"agree": 0, "disagree": 0, "too_close_to_tell": 6}}, "rev-vdW-DF2 against r²SCAN+rVV10": {"on_each_member's_sign": {"agree": 4, "disagree": 0}, "on_each_pair's_order": {"agree": 0, "disagree": 0, "too_close_to_tell": 6}, "mean_difference": -0.005, "mean_absolute_difference_as_percent_of_the_mean_size": 3.4, "mean_absolute_difference_in_changes_between_members_as_percent_of_their_mean_size": null}, "RPBE-D3 against r²SCAN+rVV10": {"on_each_member's_sign": {"agree": 4, "disagree": 0}, "on_each_pair's_order": {"agree": 0, "disagree": 0, "too_close_to_tell": 6}, "mean_difference": -0.005, "mean_absolute_difference_as_percent_of_the_mean_size": 3.4, "mean_absolute_difference_in_changes_between_members_as_percent_of_their_mean_size": null}, "HSE06-D3 against r²SCAN+rVV10": {"on_each_member's_sign": {"agree": 4, "disagree": 0}, "on_each_pair's_order": {"agree": 0, "disagree": 0, "too_close_to_tell": 6}, "mean_difference": -0.0475, "mean_absolute_difference_as_percent_of_the_mean_size": 32.8, "mean_absolute_difference_in_changes_between_members_as_percent_of_their_mean_size": null}, "ωB97M-V against r²SCAN+rVV10": {"on_each_member's_sign": {"agree": 4, "disagree": 0}, "on_each_pair's_order": {"agree": 0, "disagree": 0, "too_close_to_tell": 6}, "mean_difference": -0.025, "mean_absolute_difference_as_percent_of_the_mean_size": 17.2, "mean_absolute_difference_in_changes_between_members_as_percent_of_their_mean_size": null}}}]}